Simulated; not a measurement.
{"formula": "RaSr5O6", "space_group": "C2/m", "property": "Bader charges", "method": {"name": "r²SCAN, with Bader's analysis of the density", "program": "our DFT code", "known_error": "In our tests on over 100 crystals, our DFT code's and VASP's mean charges of an element differed by 0.01 e in the median, and by about 0.3 e at most, in perchlorates, where our DFT code's match a calculation with all the electrons."}, "notes": ["A Bader charge is not an oxidation state: in a salt it's usually smaller, and in an alloy it also counts how the atoms share the space.", "Our own script averages the atoms' charges, and gives any maximum of the density on a bond between two like atoms of a non-metal or metalloid to those atoms.", "The values leave out spin–orbit coupling.", "The remaining notes are on the crystal's structure and ground state.", "Nearly all the compounds of Ra from which the hull is built are copies of like elements' compounds, so a missing competing phase is likelier than usual.", "The gap in r²SCAN is typically 20 to 30% too narrow, by our tests."], "structure": {"cell": {"a": 6.45, "b": 11.176, "c": 6.434, "beta": 109.52}, "sites": [["Ra", "2a", 0, 0, 0], ["Sr", "2d", 0, 0.5, 0.5], ["Sr", "4g", 0, 0.3336, 0], ["Sr", "4h", 0, 0.1691, 0.5], ["O", "4i", 0.2642, 0, 0.741], ["O", "8j", 0.2391, 0.3246, 0.7442]], "relaxed_in": "r²SCAN", "starting_structure": "a guess, made by putting other elements into another crystal's structure, with its cell estimated from like compounds, by learned potentials and a fit to DFT's volumes"}, "values": {"mean_charges_e": {"Ra": 1.48, "Sr": 1.54, "O": -1.53}, "mean_basin_volumes_Å3": {"Ra": 26.8, "Sr": 17.3, "O": 17.5}}, "ground_state": {"method": "r²SCAN", "program": "our DFT code", "energy_above_hull_meV_per_atom": 33, "magnetic_order": "none"}, "run_times": {"this_property": ["Our DFT code, r²SCAN single point with Bader charges (12 atoms, 192 k-points): 50 s on 4 vCPUs (Intel Xeon)."]}}